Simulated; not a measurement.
{"series": "Single impacts of Ar at 50 eV on bare Mo(110), at 75° from the normal", "what_changes": "the aim, and with it the azimuth", "about": "These values are gathered from the members' own records, and the series may have further members that aren't given here. A pair of members is compared in the methods that have both. The methods disagree on it if two put it in opposite orders, each by more than any stated margin, and it's otherwise too close to tell if one is within that margin. Signs are counted likewise. A percentage is null where the mean size is within the margin. Agreement between methods doesn't show that they're right.", "quantities": [{"quantity": "the share of its energy that the projectile takes away, in %", "methods_and_checks": ["Each value is from one trajectory of a neutral atom into a slab at rest, by Born–Oppenheimer dynamics in VASP in the functional that is named. In r²SCAN this method passed our check against measured scattering and trapping of noble gases on Pt and W, which doesn't test damage or sputtering. The periodic cells are small, which can change what leaves and the damage. Such cells were tested against much larger ones with Ar, on a learned potential. Where either cell lost an atom off its top, both lost as many in about 70%. The counts of broken bonds differed by 28% of their mean. Bonds are judged by distance."], "members": [{"member": "point 1 of an evenly scattered sequence", "note": "In r²SCAN: The Ar is reflected, and keeps 48.77 eV (97.5% of its energy). Nothing else leaves within 223 fs. No bond is left broken or new. Its own record lists a doubt.", "r²SCAN": 97.5}, {"member": "point 2 of an evenly scattered sequence", "note": "In r²SCAN: The Ar is reflected, and keeps 48.46 eV (96.9% of its energy). Nothing else leaves within 217 fs. No bond is left broken or new. Its own record lists a doubt.", "r²SCAN": 96.9}]}, {"quantity": "the projectile's greatest depth beneath the host's highest atom, in Å", "methods_and_checks": ["Each value is from one trajectory of a neutral atom into a slab at rest, by Born–Oppenheimer dynamics in VASP in the functional that is named. In r²SCAN this method passed our check against measured scattering and trapping of noble gases on Pt and W, which doesn't test damage or sputtering."], "members": [{"member": "point 1 of an evenly scattered sequence", "note": "Its own record lists a doubt.", "r²SCAN": -1.84}, {"member": "point 2 of an evenly scattered sequence", "note": "Its own record lists a doubt.", "r²SCAN": -1.73}]}, {"quantity": "the greatest kinetic energy of any of the slab's atoms, in eV", "methods_and_checks": ["Each value is from one trajectory of a neutral atom into a slab at rest, by Born–Oppenheimer dynamics in VASP in the functional that is named. In r²SCAN this method passed our check against measured scattering and trapping of noble gases on Pt and W, which doesn't test damage or sputtering."], "members": [{"member": "point 1 of an evenly scattered sequence", "note": "Its own record lists a doubt.", "r²SCAN": 0.45}, {"member": "point 2 of an evenly scattered sequence", "note": "Its own record lists a doubt.", "r²SCAN": 0.58}]}, {"quantity": "the potential energy at the step with the greatest force on the projectile, in eV", "methods_and_checks": ["Single points in VASP on structures from one r²SCAN trajectory for each member, counted from the slab at rest and the projectile far away. All the methods share those structures, and what an impact leaves is partly chance, so their agreement doesn't make a jump between members a trend. No such energy has been checked against a measurement."], "members": [{"member": "point 1 of an evenly scattered sequence", "note": "Its own record lists a doubt.", "r²SCAN": 2.96, "r²SCAN+rVV10": 2.77, "PBEsol": 2.55, "RPBE": 3.47}, {"member": "point 2 of an evenly scattered sequence", "note": "Its own record lists a doubt.", "r²SCAN": 3.68, "r²SCAN+rVV10": 3.47, "PBEsol": 3.17, "RPBE": 4.32}], "agreement": {"margin": 0.2, "all methods": {"on_each_member's_sign": {"agree": 2, "disagree": 0}, "on_each_pair's_order": {"agree": 1, "disagree": 0}}, "r²SCAN+rVV10 against r²SCAN": {"on_each_member's_sign": {"agree": 2, "disagree": 0}, "on_each_pair's_order": {"agree": 1, "disagree": 0}, "mean_difference": -0.2, "mean_absolute_difference_as_percent_of_the_mean_size": 6.0, "mean_absolute_difference_in_changes_between_members_as_percent_of_their_mean_size": 2.8}, "PBEsol against r²SCAN": {"on_each_member's_sign": {"agree": 2, "disagree": 0}, "on_each_pair's_order": {"agree": 1, "disagree": 0}, "mean_difference": -0.46, "mean_absolute_difference_as_percent_of_the_mean_size": 13.9, "mean_absolute_difference_in_changes_between_members_as_percent_of_their_mean_size": 13.9}, "RPBE against r²SCAN": {"on_each_member's_sign": {"agree": 2, "disagree": 0}, "on_each_pair's_order": {"agree": 1, "disagree": 0}, "mean_difference": 0.575, "mean_absolute_difference_as_percent_of_the_mean_size": 17.3, "mean_absolute_difference_in_changes_between_members_as_percent_of_their_mean_size": 18.1}}}]}